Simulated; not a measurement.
{"series": "Adsorption of Sn(NMe2)4 on bixbyite In₂O₃(111)", "what_changes": "how the surface is ended", "about": "These values are gathered from the members' own records, and the series may have further members that aren't given here. A pair of members is compared in the methods that have both. The methods disagree on it if two put it in opposite orders, each by more than any stated margin, and it's otherwise too close to tell if one is within that margin. Signs are counted likewise. A percentage is null where the mean size is within the margin. Agreement between methods doesn't show that they're right.", "quantities": [{"quantity": "adsorption energy, in eV", "methods_and_checks": ["Plane-wave PAW DFT, with one adsorbate in a periodic slab's cell. A learned potential proposed the poses, r²SCAN+rVV10 relaxed the best, and the other functionals took its lowest structure, which they relaxed again on metals and left as it was elsewhere, so another form may be lower in them. Each value is for the lowest structure found in which the adsorbate stays whole, counted from the clean slab and the free adsorbate, and is negative for binding. A member that reacted in every start, or in effect in its lowest structure, is missing. Reactions weren't searched for and no barrier was calculated, so a member with no remark on a lower product may be only metastable too. Members can also differ in their cell, as each one's coverage shows, and unlike surfaces in their slab's thickness and in how fully they're ended."], "members": [{"member": "bare bixbyite In₂O₃(111)", "note": "0.6 per nm²; Sn bonded to the surface's O at 2.19 Å, with 1 In–O bond of the slab opened; its class is unchecked against measurements", "r²SCAN+rVV10": -3.16, "rev-vdW-DF2": -2.49, "RPBE-D3": -2.28, "HSE06-D3": -3.1, "ωB97M-V": -3.18}, {"member": "fluorinated bixbyite In₂O₃(111), with 3.4 bridging F per nm²", "note": "0.6 per nm²; N bonded to the surface's In at 2.31 Å, with 1 In–F bond of the slab opened; its class is unchecked against measurements", "r²SCAN+rVV10": -2.94, "rev-vdW-DF2": -2.3, "RPBE-D3": -2.1, "HSE06-D3": -2.82, "ωB97M-V": -2.93}, {"member": "hydroxylated bixbyite In₂O₃(111), with 3.4 bridging OH per nm²", "note": "0.6 per nm²; Sn bonded to the surface's O at 2.20 Å, with 1 In–O bond of the slab opened; its class is unchecked against measurements", "r²SCAN+rVV10": -2.25, "rev-vdW-DF2": -1.6, "RPBE-D3": -1.5, "HSE06-D3": -2.13, "ωB97M-V": -2.25}], "agreement": {"margin": 0.05, "all methods": {"on_each_member's_sign": {"agree": 3, "disagree": 0}, "on_each_pair's_order": {"agree": 3, "disagree": 0}}, "rev-vdW-DF2 against r²SCAN+rVV10": {"on_each_member's_sign": {"agree": 3, "disagree": 0}, "on_each_pair's_order": {"agree": 3, "disagree": 0}, "mean_difference": 0.653, "mean_absolute_difference_as_percent_of_the_mean_size": 23.5, "mean_absolute_difference_in_changes_between_members_as_percent_of_their_mean_size": 3.3}, "RPBE-D3 against r²SCAN+rVV10": {"on_each_member's_sign": {"agree": 3, "disagree": 0}, "on_each_pair's_order": {"agree": 3, "disagree": 0}, "mean_difference": 0.823, "mean_absolute_difference_as_percent_of_the_mean_size": 29.6, "mean_absolute_difference_in_changes_between_members_as_percent_of_their_mean_size": 14.3}, "HSE06-D3 against r²SCAN+rVV10": {"on_each_member's_sign": {"agree": 3, "disagree": 0}, "on_each_pair's_order": {"agree": 3, "disagree": 0}, "mean_difference": 0.1, "mean_absolute_difference_as_percent_of_the_mean_size": 3.6, "mean_absolute_difference_in_changes_between_members_as_percent_of_their_mean_size": 6.6}, "ωB97M-V against r²SCAN+rVV10": {"on_each_member's_sign": {"agree": 3, "disagree": 0}, "on_each_pair's_order": {"agree": 3, "disagree": 0}, "mean_difference": -0.00333, "mean_absolute_difference_as_percent_of_the_mean_size": 0.4, "mean_absolute_difference_in_changes_between_members_as_percent_of_their_mean_size": 3.3}}}]}